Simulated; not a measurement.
{"material": "F-43m ScNiSb(110) on R-3c LaAlO₃(11-20)", "family": "junctions of semiconductors and insulators", "design": {"substrate": "LaAlO3", "film": "ScNiSb", "fit": 1}, "method": "One abrupt interface between two stoichiometric slabs in vacuum, at 0 K, with the film strained to the substrate. Indices are on the axes of each space group's standard setting. Each crystal was relaxed beforehand in r²SCAN+rVV10 in VASP. The learned potential PET-MAD ranked its faces and endings, and with D3 chose the arrangement, and but for magnetic metals and some other magnets set the film's thinning and inner displacements and each slab's far face, which DFT holds as they are. r²SCAN+rVV10 in our DFT code (PAW, 480 eV, dipole correction) relaxed up to 6 Å on each side of the interface, and the same atoms of each slab alone, for up to three pairs of endings. The values are those of the pair with the highest work of separation less the cost of its two cuts, which is the potential's less what the bare slabs gain in DFT. Band edges are those of the unstrained bulk crystals in HSE06, plus any spin–orbit shift from r²SCAN in VASP, lined up by the atoms' potentials in each slab's middle, and followed to the interface along any field there.", "check_against_measurements": {"summary": "The valence offsets were compared with published measurements on 103 pairs, whatever face was measured, and the conduction offsets on 40, many of them derived from measured gaps. They were 0.91 and 0.93 eV off (root mean square). Half of the valence offsets were within 0.38 eV, but 19 missed by over 1 eV, and the worst by 3.9 eV. Sorted afterwards, those with a face that is said to be made neutral by a partly filled plane, or with a warning of a field, did no better than predicting no change, and those with a gap of over 6 eV were about 1.2 eV off. The work and the dipole are unchecked. About a fifth of the library was added after this comparison: most of its magnets, ordered alloys and semimetals, every crystal of over 24 atoms, and those with Pr, Nd or a noble gas.", "properties": {"valence offset": {"bar": "missed, with a mean error in a change of 0.92 eV, against a bar of 0.35 and 1.76 for predicting no change", "least_change_taken_as_resolved": "0.95 eV"}, "conduction offset": {"bar": "missed, with a mean error in a change of 0.70 eV, against a bar of 0.35 and 1.42 for predicting no change", "least_change_taken_as_resolved": "0.95 eV"}}}, "known_limit": "Our DFT code often warns that a k-mesh, which is shifted off Γ, lacks the crystal's symmetry. For 107 bulk crystals with that warning, the HSE06 gaps were within 0.1 eV of VASP's. Its effect on the slabs is untested.", "warnings": ["Nothing tests how far the two crystals would react in time, or whether this interface could be grown. Other faces, endings or oxygen contents can give very different values."], "caution": "Some of these results are doubtful; see the notes after them.", "substrate": {"formula": "LaAlO3", "space_group": "R-3c", "lattice_lengths_A": [5.35, 5.35, 13.066], "face": "(11-20)", "cells_in_the_ending": 1, "outer_planes_before_relaxing": "O₂, La₂Al₂O at 1.4 Å, O at 1.6 Å, O₄ at 2.8 Å (the cut goes through a plane of O₄, and leaves it partly filled, with O₂)", "on_the_relaxed_bare_face": "each element's outermost atom lies at a depth of 0.0 Å for O, 0.9 Å for La and 1.1 Å for Al", "hse06_gap_eV": 5.24, "r2scan_rvv10_gap_without_spin_orbit_coupling_eV": 4.34, "spin_orbit_coupling_included": true, "bare_ionisation_energy_eV": 7.44, "bare_electron_affinity_eV": 2.19}, "film": {"formula": "ScNiSb", "space_group": "F-43m", "lattice_lengths_A": [6.066, 6.066, 6.066], "face": "(110)", "cells_in_the_ending": 1, "outer_planes_before_relaxing": "ScNiSb, ScNiSb at 2.1 Å", "on_the_relaxed_bare_face": "each element's outermost atom lies at a depth of 0.0 Å for Sb, 0.2 Å for Sc and 0.3 Å for Ni", "note": "The lattice lengths are the unstrained crystal's, and the bare levels the strained film's.", "hse06_gap_eV": 0.36, "r2scan_rvv10_gap_without_spin_orbit_coupling_eV": 0.35, "spin_orbit_coupling_included": true, "bare_ionisation_energy_eV": 4.06, "bare_electron_affinity_eV": 3.7}, "fit": "3 cells of ScNiSb(110) on 2 of LaAlO₃(11-20), with [1-1-2] along [2-201], in 80.7 Å² and 239 atoms; the film is strained by +1.8% and +1.6% in the plane and −0.9% along its normal", "values": {"valence_offset_eV": 4.53, "conduction_offset_eV": -0.35, "work_of_separation_J_per_m2": 1.67, "shortest_distance_across_A": 2.01, "interface_dipole_eV": 1.15, "alignment": "straddling (type I), with the lower conduction edge in ScNiSb and the higher valence edge in ScNiSb"}, "standard_errors": {}, "definitions": {"valence_offset_eV": "The film's valence edge less the substrate's.", "conduction_offset_eV": "The film's conduction edge less the substrate's.", "work_of_separation_J_per_m2": "The energy to part the interface into two relaxed slabs, with the film still strained.", "shortest_distance_across_A": "The shortest distance between an atom of the substrate and one of the film.", "interface_dipole_eV": "How far joining raises the film's levels against the substrate's, from where a common vacuum level puts them."}, "search": ["the learned potential PET-MAD, with D3's dispersion, relaxed 32 placings of 3 pairs of endings, and has a work of separation of 1.95 J/m² for this one", "LaAlO₃ ends, before relaxing and in one cell of its face, in O₂, La₂Al₂O at 1.4 Å, O at 1.6 Å, O₄ at 2.8 Å (the cut goes through a plane of O₄, and leaves it partly filled, with O₂)", "ScNiSb ends, before relaxing and in one cell of its face, in ScNiSb, ScNiSb at 2.1 Å"], "other_endings": ["in the same DFT with LaAlO₃ ending in O₂, La₂Al₂O at 1.2 Å, O at 1.4 Å, O₄ at 2.6 Å (the cut goes through a plane of O₄, and leaves it partly filled, with O₂), which ranks 0.21 J/m² behind: valence offset +4.24 eV, conduction offset −0.64 eV, dipole +0.76 eV and work of separation 1.30 J/m², with a bare ionisation energy of 7.54 eV for LaAlO₃ and Sc–O nearest across (its joined cell's furthest atom, of O, moved 2.76 Å; less sure, for a rearranged joined cell)", "in the same DFT with LaAlO₃ ending in another arrangement of the same planes, which ranks 0.27 J/m² behind: valence offset +4.23 eV, conduction offset −0.66 eV, dipole +0.64 eV and work of separation 1.35 J/m², with a bare ionisation energy of 7.64 eV for LaAlO₃ and Ni–O nearest across (its joined cell's furthest atom, of O, moved 2.73 Å; less sure, for a rearranged joined cell)"], "bonding": "shortest distance across 2.01 Å (Sc–O, the film's atom first); contacts within 1.17 times their covalent radii and 0.7 Å of both atoms' shortest: Sc–O 5.0 per nm² at 2.01–2.17 Å, Ni–O 2.5 per nm² at 2.03–2.19 Å, Ni–La 1.2 per nm² at 2.96 Å, Sb–La 5.0 per nm² at 3.31–3.56 Å", "structure": {"cell_A": [[-0.02, 7.558, 0.0], [-10.679, 0.0, 0.0], [0.0, 0.0, 56.0]], "symbols": "O O O La La Al Al O O O O O O La La Al Al O O O O O O La La Al Al O O O O O O La La Al Al O O O O O O La La Al Al O O O O O O La La Al Al O O O O O O La La Al Al O O O O O O La La Al Al O O O O O O La La Al Al O O O O O O La La Al Al O O O O O O La La Al Al O O O O O O La La Al Al O O O O O O La La Al Al O O O O O O La La Al Al O O O Sc Ni Sb Sc Ni Sb Sc Ni Sb Sc Ni Sb Sc Ni Sb Sc Ni Sb Sc Ni Sb Sc Ni Sb Sc Ni Sb Sc Ni Sb Sc Ni Sb Sc Ni Sb Sc Ni Sb Sc Ni Sb Sc Ni Sb Sc Ni Sb Sc Ni Sb Sc Ni Sb Sc Ni Sb Sc Ni Sb Sc Ni Sb Sc Ni Sb Sc Ni Sb Sc Ni Sb Sc Ni Sb Sc Ni Sb Sc Ni Sb Sc Ni Sb Sc Ni Sb Sc Ni Sb Sc Ni Sb Sc Ni Sb Sc Ni Sb", "substrate_atoms": 140, "positions_from_the_learned_potential_A": [[-3.68, 0.02, 7.29], [-3.71, 3.77, 7.33], [-0.18, 5.68, 8.14], [-2.74, 5.68, 8.26], [-2.74, 1.9, 8.28], [-10.53, 7.53, 8.38], [-10.54, 3.81, 8.4], [-0.11, 1.88, 8.3], [-1.43, 3.82, 9.49], [-4.1, 7.45, 9.81], [-1.38, 7.52, 9.57], [-4.15, 3.87, 9.88], [-2.69, 1.89, 10.88], [-0.02, 1.88, 11.01], [-0.06, 5.69, 11.03], [-2.67, 3.77, 11.0], [-2.67, 0.01, 11.0], [-2.63, 5.67, 11.12], [-4.01, 0.09, 12.36], [-1.25, 3.67, 12.24], [-3.9, 3.69, 12.46], [-1.34, 0.1, 12.35], [-0.02, 5.67, 13.53], [-2.68, 5.67, 13.68], [-2.67, 1.89, 13.68], [-0.02, 7.56, 13.68], [-0.01, 3.78, 13.68], [-0.01, 1.89, 13.83], [-1.42, 3.89, 14.94], [-3.95, 7.45, 14.94], [-1.28, 7.45, 15.09], [-4.09, 3.89, 15.09], [-2.67, 1.89, 16.2], [-0.01, 1.89, 16.35], [-0.02, 5.67, 16.35], [-2.68, 3.78, 16.35], [-2.69, 7.56, 16.35], [-2.68, 5.67, 16.5], [-4.08, 0.11, 17.62], [-1.27, 3.67, 17.62], [-3.94, 3.67, 17.77], [-1.41, 0.11, 17.77], [-0.02, 5.67, 18.88], [-2.68, 5.67, 19.03], [-2.67, 1.89, 19.03], [-0.02, 7.56, 19.03], [-0.01, 3.78, 19.03], [-0.01, 1.89, 19.18], [-1.36, 3.88, 20.36], [-3.98, 7.44, 20.33], [-1.26, 7.48, 20.51], [-4.02, 3.93, 20.37], [-2.68, 1.89, 21.51], [-0.03, 1.91, 21.66], [-0.02, 5.66, 21.6], [-2.68, 3.76, 21.71], [-2.68, 0.05, 21.74], [-2.58, 5.72, 21.89], [-4.07, 0.04, 22.98], [-1.35, 3.63, 23.06], [-4.04, 3.72, 22.92], [-1.42, 0.34, 23.37], [-0.07, 5.7, 24.3], [-2.82, 5.78, 24.36], [-2.94, 1.82, 24.93], [-5.45, 7.51, 24.36], [-0.16, 3.93, 24.34], [-5.35, 1.94, 24.39], [-4.1, 7.36, 25.53], [-3.85, 4.0, 25.49], [-9.02, 0.02, 7.29], [-9.05, 3.77, 7.33], [-5.52, 5.68, 8.14], [-8.08, 5.68, 8.26], [-8.08, 1.9, 8.28], [-5.19, 7.53, 8.38], [-5.2, 3.81, 8.4], [-5.45, 1.88, 8.3], [-6.77, 3.82, 9.49], [-9.44, 7.45, 9.81], [-6.72, 7.52, 9.57], [-9.49, 3.87, 9.88], [-8.03, 1.89, 10.88], [-5.36, 1.88, 11.01], [-5.4, 5.69, 11.03], [-8.01, 3.77, 11.0], [-8.01, 0.01, 11.0], [-7.97, 5.67, 11.12], [-9.35, 0.09, 12.36], [-6.59, 3.67, 12.24], [-9.24, 3.69, 12.46], [-6.68, 0.1, 12.35], [-5.35, 5.67, 13.53], [-8.02, 5.67, 13.68], [-8.01, 1.89, 13.68], [-5.36, 7.56, 13.68], [-5.35, 3.78, 13.68], [-5.34, 1.89, 13.83], [-6.76, 3.89, 14.94], [-9.29, 7.45, 14.94], [-6.62, 7.45, 15.09], [-9.43, 3.89, 15.09], [-8.01, 1.89, 16.2], [-5.34, 1.89, 16.35], [-5.35, 5.67, 16.35], [-8.02, 3.78, 16.35], [-8.03, 7.56, 16.35], [-8.02, 5.67, 16.5], [-9.42, 0.11, 17.62], [-6.61, 3.67, 17.62], [-9.28, 3.67, 17.77], [-6.75, 0.11, 17.77], [-5.35, 5.67, 18.88], [-8.02, 5.67, 19.03], [-8.01, 1.89, 19.03], [-5.36, 7.56, 19.03], [-5.35, 3.78, 19.03], [-5.34, 1.89, 19.18], [-6.71, 3.86, 20.38], [-9.33, 7.45, 20.33], [-6.67, 7.45, 20.4], [-9.43, 3.86, 20.5], [-8.06, 1.89, 21.57], [-5.33, 1.86, 21.71], [-5.33, 5.69, 21.63], [-8.01, 3.73, 21.74], [-8.02, 0.02, 21.7], [-8.08, 5.61, 21.85], [-9.39, 0.05, 23.02], [-6.79, 3.67, 23.19], [-9.39, 3.52, 23.4], [-6.72, 0.09, 23.0], [-5.48, 5.6, 24.14], [-7.96, 5.67, 24.26], [-7.85, 1.88, 24.69], [-10.67, 7.47, 24.3], [-5.21, 3.79, 24.24], [-9.93, 0.98, 25.46], [-6.96, 7.38, 25.5], [-0.92, 3.2, 25.76], [-10.51, 2.05, 48.5], [-0.7, 4.61, 48.41], [-1.65, 7.05, 48.71], [-10.54, 5.8, 46.49], [-0.73, 0.76, 46.45], [-1.65, 3.26, 46.46], [-10.53, 2.01, 44.35], [-0.75, 4.53, 44.34], [-1.65, 7.04, 44.35], [-10.54, 5.79, 42.24], [-0.74, 0.75, 42.24], [-8.76, 0.74, 42.24], [-3.42, 4.53, 40.12], [-0.75, 4.53, 40.12], [-1.65, 7.04, 40.12], [-10.54, 5.79, 37.99], [-0.74, 0.75, 37.99], [-8.76, 0.74, 37.99], [-10.53, 2.01, 35.87], [-0.75, 4.53, 35.87], [-1.65, 7.04, 35.87], [-10.54, 5.79, 33.74], [-0.74, 0.75, 33.74], [-8.76, 0.74, 33.74], [-10.54, 2.01, 31.62], [-0.74, 4.53, 31.63], [-1.64, 7.04, 31.62], [-10.54, 5.75, 29.45], [-0.73, 0.74, 29.49], [-8.81, 0.74, 29.5], [-10.54, 1.96, 27.14], [-0.77, 4.48, 27.44], [-1.64, 6.98, 27.39], [-6.96, 7.09, 48.5], [-7.81, 2.09, 48.41], [-8.76, 4.53, 48.71], [-6.97, 3.28, 46.49], [-7.87, 5.8, 46.45], [-8.76, 0.74, 46.46], [-6.99, 7.05, 44.35], [-7.86, 2.01, 44.34], [-8.77, 4.52, 44.35], [-6.98, 3.27, 42.24], [-7.87, 5.79, 42.24], [-5.21, 5.78, 42.24], [-10.53, 2.01, 40.12], [-7.86, 2.01, 40.12], [-8.77, 4.52, 40.12], [-6.98, 3.27, 37.99], [-7.87, 5.79, 37.99], [-5.21, 5.78, 37.99], [-6.99, 7.05, 35.87], [-7.86, 2.01, 35.87], [-8.77, 4.52, 35.87], [-6.98, 3.27, 33.74], [-7.87, 5.79, 33.74], [-5.21, 5.78, 33.74], [-6.99, 7.07, 31.62], [-7.87, 2.01, 31.65], [-8.78, 4.53, 31.64], [-6.97, 3.31, 29.58], [-7.86, 5.8, 29.53], [-5.19, 5.8, 29.54], [-6.9, 7.17, 27.48], [-7.82, 2.13, 27.62], [-8.73, 4.5, 27.3], [-3.39, 4.57, 48.5], [-4.26, 7.13, 48.41], [-5.19, 2.01, 48.71], [-3.41, 0.76, 46.49], [-4.3, 3.28, 46.45], [-5.21, 5.77, 46.46], [-3.42, 4.53, 44.35], [-4.32, 7.05, 44.34], [-5.2, 2.0, 44.35], [-3.41, 0.75, 42.24], [-4.31, 3.27, 42.24], [-1.64, 3.26, 42.24], [-6.99, 7.05, 40.12], [-4.32, 7.05, 40.12], [-5.2, 2.0, 40.12], [-3.41, 0.75, 37.99], [-4.31, 3.27, 37.99], [-1.64, 3.26, 37.99], [-3.42, 4.53, 35.87], [-4.32, 7.05, 35.87], [-5.2, 2.0, 35.87], [-3.41, 0.75, 33.74], [-4.31, 3.27, 33.74], [-1.64, 3.26, 33.74], [-3.39, 4.54, 31.65], [-4.31, 7.06, 31.65], [-5.2, 2.01, 31.67], [-3.4, 0.75, 29.53], [-4.29, 3.31, 29.64], [-1.63, 3.22, 29.49], [-3.51, 4.48, 27.45], [-4.28, 7.04, 27.45], [-5.24, 2.02, 27.59]], "relaxed_positions_A": [[-3.68, 0.02, 7.29], [-3.71, 3.77, 7.33], [-0.18, 5.68, 8.14], [-2.74, 5.68, 8.26], [-2.74, 1.9, 8.28], [-10.53, 7.53, 8.38], [-10.54, 3.81, 8.4], [-0.11, 1.88, 8.3], [-1.43, 3.82, 9.49], [-4.1, 7.45, 9.81], [-1.38, 7.52, 9.57], [-4.15, 3.87, 9.88], [-2.69, 1.89, 10.88], [-0.02, 1.88, 11.01], [-0.06, 5.69, 11.03], [-2.67, 3.77, 11.0], [-2.67, 0.01, 11.0], [-2.63, 5.67, 11.12], [-4.01, 0.09, 12.36], [-1.25, 3.67, 12.24], [-3.9, 3.69, 12.46], [-1.34, 0.1, 12.35], [-0.02, 5.67, 13.53], [-2.68, 5.67, 13.68], [-2.67, 1.89, 13.68], [-0.02, 7.56, 13.68], [-0.01, 3.78, 13.68], [-0.01, 1.89, 13.83], [-1.42, 3.89, 14.94], [-3.95, 7.45, 14.94], [-1.28, 7.45, 15.09], [-4.09, 3.89, 15.09], [-2.67, 1.89, 16.2], [-0.01, 1.89, 16.35], [-0.02, 5.67, 16.35], [-2.68, 3.78, 16.35], [-2.69, 7.56, 16.35], [-2.68, 5.67, 16.5], [-4.08, 0.11, 17.62], [-1.27, 3.67, 17.62], [-3.94, 3.67, 17.77], [-1.41, 0.11, 17.77], [-0.02, 5.67, 18.88], [-2.68, 5.67, 19.03], [-2.67, 1.89, 19.03], [-0.02, 7.56, 19.03], [-0.01, 3.78, 19.03], [-0.01, 1.89, 19.18], [-1.38, 3.89, 20.32], [-3.95, 7.44, 20.29], [-1.25, 7.48, 20.5], [-4.02, 3.94, 20.36], [-2.69, 1.89, 21.48], [-0.04, 1.9, 21.69], [-0.04, 5.67, 21.63], [-2.68, 3.77, 21.71], [-2.68, 0.05, 21.75], [-2.58, 5.72, 21.88], [-4.11, 0.02, 22.93], [-1.32, 3.65, 23.0], [-4.05, 3.74, 22.9], [-1.43, 0.34, 23.35], [-0.06, 5.69, 24.27], [-2.81, 5.78, 24.41], [-2.92, 1.81, 25.11], [-5.44, 7.51, 24.36], [-0.16, 3.91, 24.32], [-5.34, 1.94, 24.39], [-4.08, 7.34, 25.49], [-3.87, 4.01, 25.51], [-9.02, 0.02, 7.29], [-9.05, 3.77, 7.33], [-5.52, 5.68, 8.14], [-8.08, 5.68, 8.26], [-8.08, 1.9, 8.28], [-5.19, 7.53, 8.38], [-5.2, 3.81, 8.4], [-5.45, 1.88, 8.3], [-6.77, 3.82, 9.49], [-9.44, 7.45, 9.81], [-6.72, 7.52, 9.57], [-9.49, 3.87, 9.88], [-8.03, 1.89, 10.88], [-5.36, 1.88, 11.01], [-5.4, 5.69, 11.03], [-8.01, 3.77, 11.0], [-8.01, 0.01, 11.0], [-7.97, 5.67, 11.12], [-9.35, 0.09, 12.36], [-6.59, 3.67, 12.24], [-9.24, 3.69, 12.46], [-6.68, 0.1, 12.35], [-5.35, 5.67, 13.53], [-8.02, 5.67, 13.68], [-8.01, 1.89, 13.68], [-5.36, 7.56, 13.68], [-5.35, 3.78, 13.68], [-5.34, 1.89, 13.83], [-6.76, 3.89, 14.94], [-9.29, 7.45, 14.94], [-6.62, 7.45, 15.09], [-9.43, 3.89, 15.09], [-8.01, 1.89, 16.2], [-5.34, 1.89, 16.35], [-5.35, 5.67, 16.35], [-8.02, 3.78, 16.35], [-8.03, 7.56, 16.35], [-8.02, 5.67, 16.5], [-9.42, 0.11, 17.62], [-6.61, 3.67, 17.62], [-9.28, 3.67, 17.77], [-6.75, 0.11, 17.77], [-5.35, 5.67, 18.88], [-8.02, 5.67, 19.03], [-8.01, 1.89, 19.03], [-5.36, 7.56, 19.03], [-5.35, 3.78, 19.03], [-5.34, 1.89, 19.18], [-6.73, 3.87, 20.36], [-9.31, 7.44, 20.3], [-6.67, 7.44, 20.4], [-9.44, 3.87, 20.49], [-8.07, 1.89, 21.53], [-5.33, 1.86, 21.75], [-5.33, 5.68, 21.66], [-8.02, 3.73, 21.75], [-8.02, 0.02, 21.7], [-8.09, 5.62, 21.86], [-9.43, 0.07, 23.0], [-6.77, 3.65, 23.16], [-9.38, 3.5, 23.37], [-6.73, 0.12, 23.01], [-5.51, 5.59, 24.13], [-7.96, 5.69, 24.29], [-7.87, 1.85, 24.68], [-10.69, 7.48, 24.32], [-5.2, 3.78, 24.24], [-9.88, 0.94, 25.47], [-6.92, 7.37, 25.51], [-0.88, 3.13, 25.7], [-10.47, 2.02, 48.53], [-0.67, 4.59, 48.44], [-1.62, 7.02, 48.74], [-10.51, 5.77, 46.52], [-0.7, 0.73, 46.48], [-1.62, 3.23, 46.49], [-10.5, 1.99, 44.37], [-0.72, 4.51, 44.37], [-1.62, 7.01, 44.38], [-10.51, 5.76, 42.27], [-0.71, 0.72, 42.27], [-8.72, 0.72, 42.27], [-3.39, 4.5, 40.15], [-0.72, 4.5, 40.15], [-1.62, 7.02, 40.14], [-10.51, 5.76, 38.02], [-0.71, 0.72, 38.02], [-8.72, 0.72, 38.02], [-10.5, 1.98, 35.9], [-0.72, 4.5, 35.9], [-1.62, 7.02, 35.9], [-10.51, 5.76, 33.77], [-0.71, 0.72, 33.77], [-8.72, 0.72, 33.77], [-10.5, 1.98, 31.63], [-0.71, 4.49, 31.64], [-1.59, 7.01, 31.64], [-10.52, 5.72, 29.46], [-0.68, 0.72, 29.5], [-8.77, 0.7, 29.49], [-10.5, 1.95, 27.19], [-0.76, 4.46, 27.44], [-1.59, 6.97, 27.38], [-6.93, 7.06, 48.53], [-7.78, 2.07, 48.44], [-8.73, 4.5, 48.74], [-6.94, 3.25, 46.52], [-7.84, 5.77, 46.48], [-8.73, 0.71, 46.49], [-6.95, 7.02, 44.37], [-7.83, 1.99, 44.37], [-8.73, 4.5, 44.38], [-6.94, 3.24, 42.27], [-7.84, 5.76, 42.27], [-5.18, 5.76, 42.27], [-10.5, 1.98, 40.15], [-7.83, 1.98, 40.15], [-8.73, 4.5, 40.14], [-6.94, 3.24, 38.02], [-7.84, 5.76, 38.02], [-5.18, 5.76, 38.02], [-6.95, 7.02, 35.9], [-7.83, 1.98, 35.9], [-8.73, 4.5, 35.9], [-6.94, 3.24, 33.77], [-7.84, 5.76, 33.77], [-5.18, 5.76, 33.77], [-6.96, 7.04, 31.64], [-7.85, 1.98, 31.65], [-8.75, 4.51, 31.66], [-6.93, 3.31, 29.61], [-7.83, 5.79, 29.55], [-5.16, 5.78, 29.56], [-6.84, 7.13, 27.5], [-7.75, 2.11, 27.63], [-8.69, 4.51, 27.3], [-3.36, 4.54, 48.53], [-4.23, 7.1, 48.44], [-5.16, 1.98, 48.74], [-3.38, 0.73, 46.52], [-4.27, 3.25, 46.48], [-5.18, 5.75, 46.49], [-3.39, 4.5, 44.37], [-4.28, 7.03, 44.37], [-5.17, 1.98, 44.38], [-3.38, 0.72, 42.27], [-4.27, 3.24, 42.27], [-1.61, 3.24, 42.27], [-6.95, 7.02, 40.15], [-4.28, 7.02, 40.15], [-5.17, 1.98, 40.14], [-3.38, 0.72, 38.02], [-4.27, 3.24, 38.02], [-1.61, 3.24, 38.02], [-3.39, 4.5, 35.9], [-4.28, 7.02, 35.9], [-5.17, 1.98, 35.9], [-3.38, 0.72, 33.77], [-4.27, 3.24, 33.77], [-1.61, 3.24, 33.77], [-3.36, 4.52, 31.68], [-4.28, 7.03, 31.67], [-5.16, 1.98, 31.69], [-3.34, 0.72, 29.58], [-4.26, 3.3, 29.66], [-1.6, 3.21, 29.5], [-3.5, 4.49, 27.5], [-4.22, 7.02, 27.49], [-5.17, 1.98, 27.65]], "largest_force_eV_per_A": 0.028}, "notes_on_the_results": {"warnings": ["LaAlO₃'s bare levels, and so the dipole, are those of its partly filled plane, and may be far from a real surface's. So may the line-up, where the crystals hardly bond.", "The joined cell has rearranged, moving an atom of O in LaAlO₃ by 2.4 Å, and another search could end elsewhere.", "The crystals have begun to react or mix, and the values include that. These atoms have lost at least half of their shortest bonds to their own crystal, and are bonded to the other: 1 O of LaAlO₃ (from Al to Sc)."]}, "run_times": ["structure search with the learned potential PET-MAD and D3 (239 atoms): 1,163 s on 16 vCPUs (AMD EPYC).", "r²SCAN+rVV10 potentials and edges of a bulk crystal in our DFT code, 2 runs (3 to 10 atoms): 5 to 9 s each on 16 vCPUs (AMD EPYC, Intel Xeon).", "HSE06 band edges of a bulk crystal in our DFT code, 2 runs (3 to 10 atoms): 6 to 17 s each on 16 vCPUs (AMD EPYC).", "r²SCAN+rVV10 relaxation of a slab in our DFT code, 7 runs (99 to 239 atoms): 105 to 2,503 s each on 16 vCPUs (AMD EPYC, Intel Xeon).", "r²SCAN+rVV10 single point of a slab in our DFT code, 7 runs (99 to 239 atoms): 73 to 475 s each on 16 vCPUs (AMD EPYC)."]}